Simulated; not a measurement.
{"film": "amorphous In–Ga–Zn oxide (In:Ga:Zn = 1:2:1)", "defect": "one added O", "series": "Added O atoms in amorphous In–Ga–Zn oxide (In:Ga:Zn = 1:2:1), from site to site", "method": "Plane-wave PAW DFT in our DFT code, at the one k-point (¼, ¼, ¼) and at the film's own fixed lattice. r²SCAN found the structures, with the middle of a smooth cutoff at 330 eV in the searches and then at 540 eV. HSE06, DD-PBE0 and HISS are single points at those structures, at 510 eV. DD-PBE0 has 1/ε∞ = 0.287 of exact exchange, by the film's calculated ε∞, and HISS is a double range-separated hybrid. An even number of electrons was relaxed without spin, and then tested for a lower magnetic state in r²SCAN, but in the hybrids only at a peroxide's saddles with a narrow gap. \"HSE06, relaxed\" is no single point, but has each structure converged again in HSE06. At each charge DFT relaxed starting structures about the site. Where a first round of those gave a form of the wanted sort, with an even number of electrons, a learned potential proposed more. The lowest form of that sort was taken, which needn't be the lowest in the cell. Where hops were searched, it then settled, step by step, into any lower minimum that it reaches with its charge kept, either over less than 0.2 eV or, if that minimum is no hop away, by a way no higher than its lowest hop. The film wasn't annealed about it. At −2 the added O is an oxide ion like the rest, and is taken to be the one that is left over when all O are matched to the perfect film's sites by the least movement. At 0 two O are bonded, as a peroxide. The first starts lay within about 3.5 Å of the chosen O, and were followed wherever they relaxed to. The charge −1, which has one hole within 4.2 Å of the added O, was searched from their forms. A single hole counts as trapped if two atoms have at least 0.45 of its spin in r²SCAN, by Hirshfeld's moments. r²SCAN tends to spread a hole, and to distort the film too little about it. It may find none where a hybrid would, and the hybrids' single points may bind one too weakly. That, or a missed form, would make the correlation energy U too low. So a hole was also relaxed in HSE06 directly, with the metals pushed back from one O near the defect, and the spin set there. It began from r²SCAN's lowest minimum, or from the form with no hole, and r²SCAN's starts may include its result. In \"HSE06, relaxed\", levels and comparisons between sites take the lower of the two forms, unless that hole went over 4.2 Å away. Where it's over 0.1 eV the lower, those comparisons leave out the other methods' values that involve this charge, as a film's means always do. They leave out those values in every method where HSE06's hole didn't stay at the defect, and r²SCAN's lies over 0.2 eV above one that spread or went elsewhere. A hop moves the defect by over 1.5 Å, or changes which anions are bonded to each other. It keeps its charge all the way, and in r²SCAN has a barrier back of at least 0.15 eV. Ways on which the charge leaves for a band weren't aimed at, and don't count. An oxide ion often moves by pushing on the next, so any O within 3 Å of it may make that move. But where the spare's own place moves no more than 1.5 Å, it's called a rearrangement, and isn't ranked among the ion's hops. A peroxide's paths were searched without spin, so a lower one on which its two holes part would be missed. A hop's barrier is r²SCAN's highest saddle over the start, with no zero-point energy or correction for images. Where it has several, those within 0.1 eV of that one were tested too, and some lower ones, as where its prefactor is large. So was every saddle at which a peroxide's bond is over 1.6 Å long, or shared with a third O, as the hybrids raise those. Its rate adds the waiting time over any of them that lengthens the wait by a quarter or more in some method. An untested one may still be the slowest. A rate is along that one way, and counts no time in any minimum but the start. A hop's end may fall further. A single hop may be undone, so these aren't the activation energies of diffusion. Climbing-image nudged elastic bands (NEBs) ran towards the likeliest neighbouring minima. A saddle was sought at each hump, and any that converged was relaxed down both sides, until saddles, or NEBs with no hump, joined the two ends, or a few rounds had run. The lowest hops found are given, with each sort of end in turn. Rates are from harmonic transition-state theory with quantum modes and no thermal expansion, times Skodje and Truhlar's tunnelling factor for a parabolic barrier. A prefactor is one saddle's rate divided by exp(−barrier/kT), so it includes the zero-point energy, which the barrier leaves out. Every method's rate has r²SCAN's prefactor, in which any other mode within 15 cm⁻¹ of zero counts as 15. The modes are the whole cell's, at the lower cutoff. Structures and charges are r²SCAN's. A way that was still unjoined after a few rounds of NEBs was dropped, unless those put it under every joined hop, in which case more were run. In, Ga and Zn count as bonded to O, F or N within 2.65, 2.35 and 2.5 Å, and to Cl within 0.35 more. Two anions are bonded within 2.1 Å, or 2.3 with Cl. A metal's count of O leaves out an added O₂. Its bond to O is broken or made if it passes that length by 0.15 Å on both sides.", "film's_making": "The film is modelled by 8 cubic, periodic and stoichiometric cells of 171 atoms, with no surface and no hydrogen of their own. A learned potential cooled each from a melt, at 10 K/ps from 1,900 to 700 K, at no pressure. r²SCAN relaxed the cells to zero pressure, though a cube keeps a shear stress of about 1 GPa, and aged them: it put a vacancy (neutral, and +2) or a proton at each O, or a hydride beside each metal atom, relaxed, undid that and relaxed again, and kept any form that was over 0.04 eV lower with no O–O or metal–metal bond. A wider search can still find lower ones. A sputtered or ALD film isn't made so, and its structure may differ.", "known_errors": "At 14 sites of seven such defects in two compositions, r²SCAN's search was repeated with about twice the starts and paths. Two, of F and Cl in an O's place, found lower starts and hadn't ended. Of the others' 14 lowest barriers, eight stayed within 0.05 eV, and six fell, by 3 to 23%, so a lower hop is often missed. Converged again in cells four times as large, in r²SCAN at the lower cutoff, 13 barriers moved by 0.06 eV (root mean square; 4% of their mean), and one of them by about 20%. Another, which moves 26 atoms, didn't converge there. At the same structures, 94 r²SCAN barriers, none of them O₂'s, differed in VASP by 0.05 eV (root mean square; 4% of their mean), and the oxide ion's by 9%. Against the RPA at the same structures, 131 barriers of F, Cl, N₂ and the oxide ion differed by 8% in r²SCAN, 4% in HSE06, 5% in DD-PBE0 and 14% in HISS (root mean squares, over their mean of 1.3 eV). But 31 of a peroxide were on average 5% under the RPA's in r²SCAN, and 28% over it in HSE06, 33% in DD-PBE0 and 55% in HISS. These defects' prefactors weren't tested, and nor was the harmonic approximation.", "lab_check": "We know of no measured barrier or rate that is surely this defect's, so these values are unchecked.", "cell": {"atoms": "In18 Ga36 Zn18 O99", "side_Å": 12.81, "film's_density_g/cm³": 5.66}, "site": "cell 7, site 159, an O that was chosen at random, apart from its cell's others", "charges": [{"charge": "−2", "start": {"it_is": "an oxide ion", "its_anions": [{"atom": "O", "its_metals_(and_how_many_O_each_has)": "Ga at 1.85 Å (4 O), Ga at 1.93 Å (5 O), Zn at 1.94 Å (4 O)", "Bader_charge_e": -1.31}]}, "other_charges'_lowest_forms,_with_electrons_at_the_conduction_edge": {"0": {"away_Å": 5.5, "over_this_start,_with_that_move_but_no_barrier_eV": {"r²SCAN": 2.0, "HSE06": 2.39, "DD-PBE0": 3.32, "HISS": 3.29, "HSE06, relaxed": 2.45}}, "−1": {"away_Å": 1.1, "over_this_start,_with_that_move_but_no_barrier_eV": {"r²SCAN": 0.92, "HSE06": 1.5, "DD-PBE0": 2.01, "HISS": 2.05, "HSE06, relaxed": 1.45}}}, "search": "43 relaxations at neighbouring places, 39 NEBs and 30 saddles, some of which may be the same", "hops": [{"hop": "the spare oxide ion moves on", "the_spare's_place_moves,_whichever_O_takes_it,_by_Å": 5.4, "saddles_on_the_way": 1, "film's_change": {"furthest_move": "O by 1.60 Å", "move_over_0.5_Å": "3 O and 1 Ga", "bonds_broken": "1 Ga–O and 1 Zn–O", "bonds_made": "1 Ga–O and 1 Zn–O"}, "saddle": {"its_unstable_mode_moves_most": "O", "moving_O's_metals": "Ga at 1.84 Å (4 O), In at 2.06 Å (6 O), Zn at 2.42 Å (5 O)", "atoms_within_3.5_Å_of_the_moving_O_xyz": "O 0.00 0.00 0.00; Ga -0.33 -0.74 1.65; In -0.40 1.74 -1.03; Zn 2.27 0.00 -0.84; Ga -2.45 -0.71 -0.38; O 0.95 0.70 -2.31; O -1.73 -1.74 0.96; O -1.89 0.28 -1.96; Zn -0.29 -0.76 -2.68; O 1.28 -1.56 2.02; O 1.15 1.36 2.26; O -0.56 -2.49 -1.95; O 0.90 3.09 -0.19; O 3.11 0.77 0.80; O -1.75 2.83 0.28; O -1.08 -0.02 3.20; Ga 2.43 -0.11 2.43", "imaginary_wavenumber_cm⁻¹": 155}, "end": {"it_is": "an oxide ion", "its_anions": [{"atom": "O", "its_metals_(and_how_many_O_each_has)": "Zn at 1.92 Å (4 O), In at 2.03 Å (6 O), In at 2.04 Å (6 O)", "Bader_charge_e": -1.28}]}, "end_over_the_start_eV": {"r²SCAN": 0.38, "HSE06": 0.38, "DD-PBE0": 0.38, "HISS": 0.39, "HSE06, relaxed": 0.38}, "barrier_eV": {"r²SCAN": 0.73, "HSE06": 0.74, "DD-PBE0": 0.75, "HISS": 0.78, "HSE06, relaxed": 0.74}, "barrier's_range_across_methods": {"eV": 0.05, "percent_of_their_mean": 7}, "zero-point_change_eV": -0.03, "rates": {"100 °C": {"prefactor_THz": 5.8, "log10_of_the_rate_per_second": {"r²SCAN": 2.9, "HSE06": 2.8, "DD-PBE0": 2.7, "HISS": 2.2, "HSE06, relaxed": 2.8}, "range_in_decades": 0.7}, "250 °C": {"prefactor_THz": 5.4, "log10_of_the_rate_per_second": {"r²SCAN": 5.7, "HSE06": 5.6, "DD-PBE0": 5.5, "HISS": 5.2, "HSE06, relaxed": 5.6}, "range_in_decades": 0.5}, "400 °C": {"prefactor_THz": 5.2, "log10_of_the_rate_per_second": {"r²SCAN": 7.3, "HSE06": 7.2, "DD-PBE0": 7.1, "HISS": 6.9, "HSE06, relaxed": 7.2}, "range_in_decades": 0.4}}}, {"hop": "the spare oxide ion moves on", "the_spare's_place_moves,_whichever_O_takes_it,_by_Å": 4.12, "saddles_on_the_way": 6, "film's_change": {"furthest_move": "O by 2.28 Å", "move_over_0.5_Å": "19 O, 4 In, 7 Ga and 2 Zn", "bonds_broken": "3 In–O, 10 Ga–O and 3 Zn–O", "bonds_made": "3 In–O, 10 Ga–O and 5 Zn–O"}, "saddle": {"its_unstable_mode_moves_most": "O", "moving_O's_metals": "Ga at 1.80 Å (4 O), Ga at 1.87 Å (5 O), Zn at 1.97 Å (4 O)", "atoms_within_3.5_Å_of_the_moving_O_xyz": "O 0.00 0.00 0.00; Ga 1.52 0.93 0.26; Ga -0.76 -1.17 1.24; Zn -0.28 0.14 -1.95; O 1.75 -0.17 -1.84; O -2.25 -1.22 0.03; O 0.63 2.09 1.51; O -0.05 -2.69 0.16; Zn 1.66 -2.03 -0.92; O 0.50 -0.82 2.61; O -0.87 2.04 -1.90; O 1.85 2.37 -0.98; Zn -1.43 -2.57 -1.22; In -0.13 3.22 -0.24; Ga -3.28 0.24 -0.22; O -1.01 -1.40 -2.82; Ga 0.77 1.06 3.07; O 3.15 0.75 0.96"}, "end": {"it_is": "an oxide ion", "its_anions": [{"atom": "O", "its_metals_(and_how_many_O_each_has)": "Ga at 1.80 Å (4 O), Ga at 1.95 Å (5 O), Zn at 2.09 Å (5 O), In at 2.55 Å (7 O)", "Bader_charge_e": -1.31}]}, "end_over_the_start_eV": {"r²SCAN": 1.19, "HSE06": 1.4, "DD-PBE0": 1.48, "HISS": 1.74, "HSE06, relaxed": 1.41}, "barrier_eV": {"r²SCAN": 1.41, "HSE06": 1.6, "DD-PBE0": 1.69, "HISS": 1.98, "HSE06, relaxed": 1.59}, "barrier's_range_across_methods": {"eV": 0.57, "percent_of_their_mean": 34}, "notes": ["It has no rates, as the start or the saddle has another imaginary mode, or the saddle none.", "Much of the cell rearranges on the way, so its barrier and prefactor may depend strongly on the cell's size."]}], "barriers_of_the_other_hops_that_were_found,_in_r²SCAN_at_the_lower_cutoff_eV": [1.66, 1.69, 1.75, 2.06], "notes": ["While its hops were searched, it settled 0.07 eV under the first search's lowest form, in r²SCAN, and they start from there."]}, {"charge": "0", "start": {"it_is": "a peroxide ion", "bonds": ["O–O at 1.467 Å"], "its_anions": [{"atom": "O", "its_metals_(and_how_many_O_each_has)": "Ga at 1.91 Å (5 O), Zn at 1.94 Å (4 O)", "Bader_charge_e": -0.73}, {"atom": "O", "its_metals_(and_how_many_O_each_has)": "Ga at 1.87 Å (4 O)", "Bader_charge_e": -0.66}]}, "other_charges'_lowest_forms,_with_electrons_at_the_conduction_edge": {"−1": {"away_Å": 5.8, "over_this_start,_with_that_move_but_no_barrier_eV": {"r²SCAN": -1.08, "HSE06": -0.89, "DD-PBE0": -1.31, "HISS": -1.24, "HSE06, relaxed": -1.0}}, "−2": {"away_Å": 5.5, "over_this_start,_with_that_move_but_no_barrier_eV": {"r²SCAN": -2.0, "HSE06": -2.39, "DD-PBE0": -3.32, "HISS": -3.29, "HSE06, relaxed": -2.45}}}, "search": "36 relaxations at neighbouring places, 22 NEBs and 27 saddles, some of which may be the same", "hops": [{"hop": "the O–O bond passes to another pair of O", "saddles_on_the_way": 1, "film's_change": {"furthest_move": "O by 1.69 Å", "move_over_0.5_Å": "3 O and 1 Ga", "bonds_broken": "1 Zn–O", "bonds_made": "2 Ga–O and 1 Zn–O"}, "saddle": {"its_unstable_mode_moves_most": "O", "bonds": ["O–O at 1.904 Å", "O–O at 1.850 Å"], "its_anions": [{"atom": "O", "its_metals_(and_how_many_O_each_has)": "Ga at 1.89 Å (5 O), Zn at 1.92 Å (4 O), Ga at 2.13 Å (5 O)", "Bader_charge_e": -1.07}, {"atom": "O", "its_metals_(and_how_many_O_each_has)": "Ga at 1.87 Å (5 O), Ga at 1.91 Å (5 O), Zn at 2.45 Å (6 O)", "Bader_charge_e": -1.05}, {"atom": "O", "its_metals_(and_how_many_O_each_has)": "Ga at 1.90 Å (5 O), Ga at 2.33 Å (5 O)", "Bader_charge_e": -0.63}], "moving_O's_metals": "Ga at 1.90 Å (5 O), Ga at 2.33 Å (5 O)", "atoms_within_3.5_Å_of_the_moving_O_xyz": "O 0.00 0.00 0.00; O -0.80 -1.12 -1.23; Ga -0.98 1.63 0.07; O 1.02 1.41 0.78; Ga -0.12 0.31 -2.30; O 1.63 0.76 -2.06; O -1.28 1.66 -1.79; Zn -0.47 -2.69 0.62; O -1.61 -1.51 1.76; O -2.51 1.23 1.06; Ga 2.33 1.80 -0.52; Ga -3.07 -0.55 1.16; Zn 1.09 1.81 2.65; O 0.74 0.05 3.32; In 2.72 -0.97 -1.83", "imaginary_wavenumber_cm⁻¹": 328}, "end": {"it_is": "a peroxide ion", "bonds": ["O–O at 1.468 Å"], "its_anions": [{"atom": "O", "its_metals_(and_how_many_O_each_has)": "Ga at 1.89 Å (5 O), Ga at 1.99 Å (5 O)", "Bader_charge_e": -0.75}, {"atom": "O", "its_metals_(and_how_many_O_each_has)": "Zn at 2.15 Å (6 O), Ga at 2.18 Å (5 O)", "Bader_charge_e": -0.67}]}, "end_over_the_start_eV": {"r²SCAN": 0.08, "HSE06": 0.12, "DD-PBE0": 0.14, "HISS": 0.24, "HSE06, relaxed": 0.12}, "barrier_eV": {"r²SCAN": 1.24, "HSE06": 1.61, "DD-PBE0": 1.7, "HISS": 1.99, "HSE06, relaxed": 1.6}, "barrier's_range_across_methods": {"eV": 0.74, "percent_of_their_mean": 46}, "zero-point_change_eV": -0.06, "rates": {"100 °C": {"prefactor_THz": 29.0, "log10_of_the_rate_per_second": {"r²SCAN": -3.3, "HSE06": -8.3, "DD-PBE0": -9.5, "HISS": -13.4, "HSE06, relaxed": -8.2}, "range_in_decades": 10.1}, "250 °C": {"prefactor_THz": 21.0, "log10_of_the_rate_per_second": {"r²SCAN": 1.4, "HSE06": -2.2, "DD-PBE0": -3.1, "HISS": -5.8, "HSE06, relaxed": -2.1}, "range_in_decades": 7.2}, "400 °C": {"prefactor_THz": 19.0, "log10_of_the_rate_per_second": {"r²SCAN": 4.0, "HSE06": 1.2, "DD-PBE0": 0.5, "HISS": -1.6, "HSE06, relaxed": 1.3}, "range_in_decades": 5.6}}}], "barriers_of_the_other_hops_that_were_found,_in_r²SCAN_at_the_lower_cutoff_eV": [1.47, 1.54, 1.92, 2.3], "notes": ["In r²SCAN, HSE06, DD-PBE0, HISS and relaxed HSE06, another charge's lowest form lies under the top of every hop that was found, so it may sooner change its charge in a film that has free electrons. Doing so in place may take more."]}], "note_on_the_runs": "A run of rough relaxations has up to four, with the time of all and the steps of the longest.", "run_times": ["rough r²SCAN relaxations of a search, in our DFT code, 21 runs (172 atoms): 283 to 2,045 s each on 4 vCPUs (AMD EPYC, Intel Xeon).", "rough r²SCAN bands, with their saddles and descents, in our DFT code, 61 runs (172 atoms): 261 to 4,438 s each on 4 vCPUs (AMD EPYC, AMD EPYC 9755, Intel Xeon).", "r²SCAN saddle search and single point, in our DFT code, 3 runs (172 atoms): 258 to 769 s each on 8 vCPUs (AMD EPYC 9755, Intel Xeon).", "single points in HSE06, DD-PBE0, HISS, with the search for lower states, in our DFT code, 6 runs (172 atoms): 38 to 54 s each on one H100.", "HSE06 saddle search and single point, in our DFT code, 3 runs (172 atoms): 30 to 42 s each on one H100.", "r²SCAN relaxation and single point, in our DFT code, 3 runs (172 atoms): 220 to 308 s each on 8 vCPUs (AMD EPYC 9755).", "HSE06 relaxation and single point, in our DFT code, 3 runs (172 atoms): 21 to 24 s each on one H100.", "the whole cell's rough r²SCAN force constants, by finite differences, in our DFT code, 5 runs (172 atoms): 171 to 271 s each on one H100."]}